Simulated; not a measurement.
{"subject": "Diffusion of As along the coincidence interface of Rh(111) with Al-terminated α-Al2O3(0001)", "series": ["Solutes and the host's own atoms diffusing along the coincidence interface of Rh(111) with Al-terminated α-Al2O3(0001), in which the moving element changes", "Diffusion of As along interfaces of Rh (fcc), in which the liner or cap changes"], "method": "Plane-wave PAW r²SCAN, at a cutoff of 540 eV, with no spin–orbit coupling, zero-point energy, tunnelling or entropy. The periodic cell has 164 sites and one defect, 9.3 Å from its images. Its size is fixed, as are the atoms at its second interface, 15.2 Å away through the Rh and 9.7 Å on the other side. The perfect crystal's cell has 108 sites, and meshes that are about as dense. A learned potential proposed the defect's forms and the hops between them, some of several atoms at once, from 4.5 Å into the Rh, where heights are negative, to 1.0 Å beyond the interface. The guest wasn't tried on the sites of the Al2O3 or inside that, where it may lie lower. An optimiser of ours then relaxed on r²SCAN's forces the forms that might be lowest, and the forms and saddles of the lowest routes, aiming at 0.03 eV/Å, on 6 k-points and with a Gaussian smearing of 0.25 eV. Those runs had no spin. It passed by those of the host's hops that the potential, corrected by the case's DFT results, put about 0.3 eV or more under their route's top. Hops in which atoms pass from site to site in a ring round the cell were left out. Each relaxed hop was traced from end to end, in steps that move no atom by more than about 1 Å, so a short one may have no points but its ends and its top. No frequencies were calculated. Each energy is a single point on 33 k-points, with a search for lower electronic states, extrapolated from a smearing of 0.15 eV. There the program solves a few k-points and interpolates to the rest, and the search's trials take a coarser mesh. The other methods are such single points on r²SCAN's deciding structures, on 33 k-points, scaled to their own volume of Rh: PBEsol (510 eV, lengths × 0.9943) and RPBE (510 eV, lengths × 1.0142). Lengths, charges and moments are r²SCAN's. A route is a chain of hops that carries As on without end, at least partly along the named direction, and its migration barrier is its highest point over that defect's lowest form. A guest and its vacancy or extra atom travel together, within about half the cell's width, so routes on which they part are left out. Each activation energy counts from the lowest state in its own cell, so where the interface binds the mover it can have a higher one than the crystal and still carry more. An activation energy adds the cost of forming that defect from the lowest state of As in the same cell, with the host's atoms taken from or given to the perfect crystal.", "known_errors": "In random cases without a gap, a second search, twice as hard and on another potential, changed the easiest direction's value by 0.03 eV on average (2% of the mean value), and by over 0.1 eV in 4 of 32, and the other direction's by 0.02 eV on average (1% of the mean value), and by over 0.1 eV in 3 of 32. In tests, mostly of metals' grain boundaries, a new search in a cell of about twice the area changed the easiest direction's value by 0.15 eV on average (8% of the mean value), and by over 0.1 eV in 7 of 12, and the other direction's by 0.13 eV on average (6% of the mean value), and by over 0.1 eV in 3 of 11. One ordered boundary or interface at 0 K isn't a real one, which is more disordered and has many routes.", "lab_check": "This sort missed its lab check, of activation energies along wires' interfaces. Differences between liners or caps were off by 0.39 eV, or 128% of their measured size. Real liners and caps are often amorphous, and ours are crystals.", "clean_interface": {"method": "r²SCAN", "surface_cells_of_wire_and_partner": [3, 1], "angle_between_their_shortest_lattice_vectors_deg": 30.0, "wire_strain_percent": 0, "partner_principal_strains_percent": [-2.2, -2.2], "wire_thickness_A": 15.2, "partner_thickness_A": 9.7, "wire_atoms_in_a_full_layer": 12, "wire_atoms_added_at_the_interface": 0, "wires_outer_layers": [{"atoms": 12, "spacing_from_the_partners_first_layer_A": 1.94}], "pairs_across_the_interface": {"Rh-Al": {"shortest_A": 2.54, "within_3.16_A": {"pairs_per_nm2": 16.0, "mean_A": 2.54}}, "Rh-O": {"shortest_A": 2.33, "within_2.5_A": {"pairs_per_nm2": 16.0, "mean_A": 2.33}}}, "work_of_separation_J_m2": 1.43, "work_of_parting_one_layer_within_the_wire_J_m2": 4.7, "found_by": "learned potentials' searches over translations and the number of the wire's atoms, with the lowest forms relaxed in r²SCAN. The orientation and termination were chosen, and the interface was kept sharp.", "works_between_the_materials": "They're of this form in a slab with the oxide's far face bare, since a second interface raises them."}, "in_the_perfect_crystal": [{"defect": "As on a site", "searched": {"PET-MAD": {"starts": 5, "forms": 1}, "r²SCAN": {"forms": 1}}, "forms": [{"form": "A", "As": {"neighbours_A": {"Rh": [2.69, 2.69, 2.69, 2.69, 2.69, 2.69, 2.69, 2.69, 2.69, 2.69, 2.69, 2.69]}, "next_atom_beyond_those_A": 3.8, "Voronoi_volume_A3": 13.8, "from_the_nearest_Rh_site_A": 0.0, "Bader_charge_e": 0.11}, "over_the_lowest_form_eV": {"r²SCAN": 0.0}}], "lowest_form_over_the_lowest_state_of_As_here_eV": {"r²SCAN": 0.0, "PBEsol": 0.0, "RPBE": 0.0}}, {"defect": "As in place of Rh, with one Rh vacancy", "searched": {"PET-MAD": {"starts": 20, "forms": 4, "paths": 8}, "r²SCAN": {"forms": 1, "paths": 2}}, "forms": [{"form": "A", "As": {"neighbours_A": {"Rh": [2.58, 2.58, 2.58, 2.59, 2.7, 2.7, 2.77, 2.77, 2.77, 2.77, 2.84]}, "next_atom_beyond_those_A": 3.66, "Voronoi_volume_A3": 15.0, "from_the_nearest_Rh_site_A": 0.17, "Bader_charge_e": 0.11}, "emptiest_Rh_site_before_it_was_emptied": {"neighbours_A": {"Rh": [2.69, 2.69, 2.69, 2.69, 2.69, 2.69, 2.69, 2.69, 2.69, 2.69, 2.69, 2.69]}, "next_atom_beyond_those_A": 3.8, "Voronoi_volume_A3": 13.7}, "nearest_atom_to_that_site_now_A": 2.52, "As_to_that_A": 2.52, "over_the_lowest_form_eV": {"r²SCAN": 0.0}}], "lowest_form_over_the_lowest_state_of_As_here_eV": {"r²SCAN": 1.42, "PBEsol": 1.65, "RPBE": 1.34}, "main_hops": [{"hop": 1, "between_forms": ["A", "A"], "atoms_that_move_A": [["As", 2.35]], "As_at_the_top": {"neighbours_A": {"Rh": [2.36, 2.36, 2.36, 2.36]}, "next_atom_beyond_those_A": 2.97, "Voronoi_volume_A3": 16.8, "Bader_charge_e": 0.3}, "top_over_its_two_ends_eV": {"r²SCAN": [0.31, 0.31]}, "top_over_the_lowest_form_eV": {"r²SCAN": 0.31}}, {"hop": 2, "between_forms": ["A", "A"], "atoms_that_move_A": [["Rh", 2.62]], "Rh_at_the_top": {"neighbours_A": {"As": [2.33], "Rh": [2.47, 2.49, 2.67, 2.74, 2.74]}, "next_atom_beyond_those_A": 3.2, "Voronoi_volume_A3": 17.4, "Bader_charge_e": 0.01}, "top_over_its_two_ends_eV": {"r²SCAN": [1.32, 1.32]}, "top_over_the_lowest_form_eV": {"r²SCAN": 1.32}}], "lowest_route_in_any_direction": {"hops_in_a_repeat": 4, "repeat_A": 2.69, "highest_hop": 2, "migration_barrier_eV": {"r²SCAN": 1.32, "PBEsol": 1.47, "RPBE": 1.21}}}, {"defect": "As as an interstitial, or on a site beside an interstitial Rh atom", "not_calculated": "The learned potential put this defect's forms, and any routes that it found, over 1 eV above another's."}], "at_the_interface": [{"defect": "As on a site", "searched": {"PET-MAD": {"starts": 20, "forms": 4}, "r²SCAN": {"forms": 1}}, "forms": [{"form": "A", "As": {"height_A": -1.25, "neighbours_A": {"Rh": [2.48, 2.48, 2.53, 2.6, 2.6, 2.61, 2.62, 2.86, 2.87], "O": [2.75], "Al": [2.79]}, "next_atom_beyond_those_A": 3.55, "Voronoi_volume_A3": 13.7, "from_the_nearest_Rh_site_A": 0.29, "moment_muB": -0.0}, "over_the_lowest_form_eV": {"r²SCAN": 0.0}}], "lowest_form_over_the_lowest_state_of_As_here_eV": {"r²SCAN": 0.0, "PBEsol": 0.0, "RPBE": 0.0}}, {"defect": "As in place of Rh, with one Rh vacancy", "searched": {"PET-MAD": {"starts": 82, "forms": 66, "paths": 260}, "r²SCAN": {"forms": 10, "paths": 7, "further_tops_looked_at": 1}}, "forms": [{"form": "A", "As": {"height_A": -1.11, "neighbours_A": {"Rh": [2.53, 2.55, 2.55, 2.57, 2.62, 2.63, 2.73, 2.78], "O": [2.56]}, "next_atom_beyond_those_A": 3.52, "Voronoi_volume_A3": 14.9, "from_the_nearest_Rh_site_A": 0.19, "Bader_charge_e": 0.23, "moment_muB": -0.0}, "emptiest_Rh_site_before_it_was_emptied": {"height_A": -0.97, "neighbours_A": {"O": [2.33], "Al": [2.54], "Rh": [2.61, 2.61, 2.62, 2.62, 2.66, 2.67, 2.71, 2.84, 2.84]}, "next_atom_beyond_those_A": 3.47, "Voronoi_volume_A3": 13.5}, "nearest_atom_to_that_site_now_A": 2.31, "As_to_that_A": 2.52, "host_atoms_well_off_their_sites": 1, "over_the_lowest_form_eV": {"r²SCAN": 0.0}}, {"form": "B", "As": {"height_A": -1.1, "neighbours_A": {"Rh": [2.52, 2.56, 2.56, 2.57, 2.62, 2.64, 2.74, 2.78], "O": [2.54]}, "next_atom_beyond_those_A": 3.5, "Voronoi_volume_A3": 14.8, "from_the_nearest_Rh_site_A": 0.2, "Bader_charge_e": 0.24, "moment_muB": -0.0}, "emptiest_Rh_site_before_it_was_emptied": {"height_A": -0.97, "neighbours_A": {"O": [2.33], "Al": [2.54], "Rh": [2.61, 2.61, 2.62, 2.62, 2.66, 2.67, 2.71, 2.84, 2.84]}, "next_atom_beyond_those_A": 3.47, "Voronoi_volume_A3": 13.5}, "nearest_atom_to_that_site_now_A": 2.33, "As_to_that_A": 2.5, "host_atoms_well_off_their_sites": 1, "over_the_lowest_form_eV": {"r²SCAN": 0.01}}, {"form": "C", "As": {"height_A": -1.13, "neighbours_A": {"Rh": [2.51, 2.54, 2.57, 2.57, 2.58, 2.6, 2.77, 2.78], "O": [2.56]}, "next_atom_beyond_those_A": 3.56, "Voronoi_volume_A3": 14.9, "from_the_nearest_Rh_site_A": 0.16, "Bader_charge_e": 0.22, "moment_muB": -0.0}, "emptiest_Rh_site_before_it_was_emptied": {"height_A": -0.97, "neighbours_A": {"O": [2.33], "Al": [2.54], "Rh": [2.61, 2.61, 2.62, 2.62, 2.66, 2.67, 2.71, 2.84, 2.84]}, "next_atom_beyond_those_A": 3.47, "Voronoi_volume_A3": 13.5}, "nearest_atom_to_that_site_now_A": 2.34, "As_to_that_A": 2.64, "host_atoms_well_off_their_sites": 1, "over_the_lowest_form_eV": {"r²SCAN": 0.05}}, {"form": "D", "As": {"height_A": -1.13, "neighbours_A": {"Rh": [2.49, 2.52, 2.58, 2.59, 2.6, 2.61, 2.7, 2.74], "O": [2.57]}, "next_atom_beyond_those_A": 3.48, "Voronoi_volume_A3": 14.7, "from_the_nearest_Rh_site_A": 0.22, "Bader_charge_e": 0.23, "moment_muB": -0.0}, "emptiest_Rh_site_before_it_was_emptied": {"height_A": -0.97, "neighbours_A": {"O": [2.33], "Al": [2.54], "Rh": [2.61, 2.61, 2.62, 2.62, 2.66, 2.67, 2.71, 2.84, 2.84]}, "next_atom_beyond_those_A": 3.47, "Voronoi_volume_A3": 13.5}, "nearest_atom_to_that_site_now_A": 2.39, "As_to_that_A": 2.73, "host_atoms_well_off_their_sites": 1, "over_the_lowest_form_eV": {"r²SCAN": 0.6}}, {"form": "E", "As": {"height_A": -1.13, "neighbours_A": {"Rh": [2.5, 2.51, 2.57, 2.6, 2.6, 2.61, 2.71, 2.73], "O": [2.58]}, "next_atom_beyond_those_A": 3.48, "Voronoi_volume_A3": 14.7, "from_the_nearest_Rh_site_A": 0.23, "Bader_charge_e": 0.22, "moment_muB": -0.0}, "emptiest_Rh_site_before_it_was_emptied": {"height_A": -0.97, "neighbours_A": {"O": [2.33], "Al": [2.54], "Rh": [2.61, 2.61, 2.62, 2.62, 2.66, 2.67, 2.71, 2.84, 2.84]}, "next_atom_beyond_those_A": 3.47, "Voronoi_volume_A3": 13.5}, "nearest_atom_to_that_site_now_A": 2.39, "As_to_that_A": 2.72, "host_atoms_well_off_their_sites": 1, "over_the_lowest_form_eV": {"r²SCAN": 0.61}}], "main_hops": [{"hop": 1, "between_forms": ["B", "E"], "atoms_that_move_A": [["Rh", 2.34]], "Rh_at_the_top": {"height_A": -0.89, "neighbours_A": {"As": [2.31], "Rh": [2.55, 2.59, 2.84, 2.85], "O": [2.57, 2.71]}, "next_atom_beyond_those_A": 3.12, "Voronoi_volume_A3": 16.8, "moment_muB": 0.63}, "top_over_its_two_ends_eV": {"r²SCAN": [1.34, 0.74]}, "top_over_the_lowest_form_eV": {"r²SCAN": 1.35}}, {"hop": 2, "between_forms": ["E", "D"], "atoms_that_move_A": [["As", 2.6]], "As_at_the_top": {"height_A": -1.14, "neighbours_A": {"Rh": [2.29, 2.29, 2.34]}, "next_atom_beyond_those_A": 2.84, "Voronoi_volume_A3": 16.9, "moment_muB": -0.0}, "top_over_its_two_ends_eV": {"r²SCAN": [0.78, 0.79]}, "top_over_the_lowest_form_eV": {"r²SCAN": 1.4}}], "lowest_route_along_[-101]": {"hops_in_a_repeat": 14, "repeat_A": {"[-101]": 4.03, "[1-21]": 2.33}, "highest_hop": 2, "migration_barrier_eV": {"r²SCAN": 1.4, "PBEsol": 1.55, "RPBE": 1.21}}, "lowest_route_along_[1-21]": {"hops_in_a_repeat": 14, "repeat_A": {"[-101]": 4.03, "[1-21]": 2.33}, "highest_hop": 2, "migration_barrier_eV": {"r²SCAN": 1.4, "PBEsol": 1.55, "RPBE": 1.21}}}, {"defect": "As as an interstitial, or on a site beside an interstitial Rh atom", "not_calculated": "The learned potential put this defect's forms, and any routes that it found, over 1 eV above another's."}], "no_result": "These searches give no activation energy along the interface, since its energies there include the clean cell's own gain.", "run_times": ["search for forms and paths on the learned potential PET-MAD, 12 runs (107 to 164 atoms): 2 to 1,345 s each on 8 vCPUs (AMD EPYC, Intel Xeon).", "search for forms and paths on the learned potential PET-MAD, 2 runs (163 to 165 atoms): 1,770 to 7,790 s each on 16 vCPUs (AMD EPYC).", "force constants on the learned potential PET-MAD, from which DFT's optimiser starts, 7 runs (163 to 164 atoms): 51 to 188 s each on 8 vCPUs (AMD EPYC, Intel Xeon).", "r²SCAN relaxations of forms, paths and saddles in the DFT code, 9 runs (163 to 164 atoms): 17 to 109 s each on one H100.", "r²SCAN single point, with a search for lower electronic states, in the DFT code, 12 runs (107 to 164 atoms): 41 to 118 s each on one H100.", "PBEsol stresses of the perfect crystal, for its lattice, in the DFT code (1 atoms): 6 s on 16 vCPUs (AMD EPYC).", "PBEsol single point, with a search for lower electronic states, in the DFT code, 9 runs (107 to 164 atoms): 22 to 40 s each on one H100.", "RPBE stresses of the perfect crystal, for its lattice, in the DFT code (1 atoms): 5 s on 16 vCPUs (AMD EPYC).", "RPBE single point, with a search for lower electronic states, in the DFT code, 9 runs (107 to 164 atoms): 24 to 45 s each on one H100.", "r²SCAN single point, with a search for lower electronic states, in the DFT code, 2 runs (108 to 164 atoms): 37 to 96 s each on one H200.", "PBEsol single point, with a search for lower electronic states, in the DFT code (164 atoms): 34 s on one H200.", "RPBE single point, with a search for lower electronic states, in the DFT code (164 atoms): 40 s on one H200.", "r²SCAN relaxations of forms, paths and saddles in the DFT code, 4 runs (107 to 108 atoms): 470 to 1,050 s each on 8 vCPUs (AMD EPYC 9755)."]}